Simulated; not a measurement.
{"material": "I4/mmm Pt₂Si(101) on I4₁/a HfGeO₄(001)", "family": "metals on semiconductors and insulators", "design": {"substrate": "HfGeO4", "film": "Pt2Si", "fit": 1}, "method": "One abrupt interface between two stoichiometric slabs in vacuum, at 0 K, with the film strained to the substrate. Indices are on the axes of each space group's standard setting. Each crystal was relaxed beforehand in r²SCAN+rVV10 in VASP. The learned potential PET-MAD ranked its faces and endings, and with D3 chose the arrangement, and but for magnetic metals and some other magnets set the film's thinning and inner displacements and each slab's far face, which DFT holds as they are. r²SCAN+rVV10 in our DFT code (PAW, 480 eV, dipole correction) relaxed up to 6 Å on each side of the interface, and the same atoms of each slab alone, for up to three pairs of endings. The values are those of the pair with the highest work of separation less the cost of its two cuts, which is the potential's less what the bare slabs gain in DFT. Band edges are those of the unstrained bulk crystals in HSE06, plus any spin–orbit shift from r²SCAN in VASP, lined up by the atoms' potentials in each slab's middle, and followed to the interface along any field there.", "check_against_measurements": {"summary": "The barriers were compared with published measurements on 249 pairs, whatever face was measured and with a pair's two barriers related by its measured gap, and were 0.45 eV off for electrons and 0.53 for holes (root mean square), with the largest misses on wide gaps. Their differences between two substrates under one metal beat predicting none, though for electrons only narrowly without the gaps of over 5 eV, but those between two metals on one substrate didn't: they were 0.44 eV off against 0.38, though 70% of those measured at 0.2 eV or more had the right sign. The works were compared with those of 62 pairs, mostly from liquid drops on ceramics or glass and then raised by 28% (the median by which the solid metals' calculated surface energies exceed their liquids' measured surface tensions), and were 0.76 J/m² too high on average, most of all on nitrides, SiC and diamond, and their differences were worse than predicting none (1.04 against 0.54 J/m²). The dipole is unchecked. Where two metals' barriers were calculated to differ by 0.65 eV or more, the measured difference was typically a third of that, so a ranking of metals is the calculation's, and may not hold in real contacts. The 25 electron barriers that were calculated at 0.6 eV or less, with 1.5 eV or more for holes, were 0.5 eV too low on average. About a fifth of the library was added after this comparison: most of its magnets, ordered alloys and semimetals, every crystal of over 24 atoms, and those with Pr, Nd or a noble gas. Eleven electron barriers with those metals, seven of them Cr's, were then 0.77 eV off, or 0.43 without Cr on BN, which was 2.2 eV too low. Three more were stopped unfinished.", "properties": {"electron barrier": {"bar": "missed, with an error in a change of substrate of 0.63 eV, against a bar of 0.40 and 1.31 for predicting no change", "least_change_taken_as_resolved": "0.65 eV"}, "hole barrier": {"bar": "missed, with an error in a change of substrate of 0.80 eV, against a bar of 0.40 and 1.71 for predicting no change", "least_change_taken_as_resolved": "0.8 eV"}}, "failed": {"a barrier's change between two metals on one substrate": "an error of 0.44 eV, against a bar of 0.40 and 0.38 for predicting no change", "work of separation": "an error in a change of 1.04 J/m², against a bar of 0.45 and 0.54 for predicting no change"}}, "known_limit": "Against measurements of liquid metals on crystals with a gap, this method's works of separation did worse than predicting no change. They are those of ideal, clean faces, and can be many times the measured ones, above all on diamond, SiC and nitrides. Our DFT code often warns that a k-mesh, which is shifted off Γ, lacks the crystal's symmetry. For 107 bulk crystals with that warning, the HSE06 gaps were within 0.1 eV of VASP's. Its effect on the slabs is untested.", "warnings": ["Nothing tests how far the two crystals would react in time, or whether this interface could be grown. Other faces, endings or oxygen contents can give very different values."], "substrate": {"formula": "HfGeO4", "space_group": "I4_1/a", "lattice_lengths_A": [4.846, 4.846, 10.453], "face": "(001)", "cells_in_the_ending": 1, "outer_planes_before_relaxing": "O₂, HfGe at 0.9 Å, O₂ at 1.7 Å, O₂ at 2.6 Å", "on_the_relaxed_bare_face": "each element's outermost atom lies at a depth of 0.0 Å for O, 0.7 Å for Ge and 1.0 Å for Hf", "hse06_gap_eV": 6.24, "r2scan_rvv10_gap_without_spin_orbit_coupling_eV": 5.04, "spin_orbit_coupling_included": true, "bare_ionisation_energy_eV": 8.93, "bare_electron_affinity_eV": 2.69}, "film": {"formula": "Pt2Si", "space_group": "I4/mmm", "lattice_lengths_A": [3.938, 3.938, 5.954], "face": "(101)", "cells_in_the_ending": 1, "outer_planes_before_relaxing": "Pt, Si at 0.8 Å, Pt at 1.6 Å", "on_the_relaxed_bare_face": "each element's outermost atom lies at a depth of 0.0 Å for Pt and 0.5 Å for Si", "note": "The lattice lengths are the unstrained crystal's, and the bare levels the strained film's.", "bare_work_function_eV": 5.01}, "fit": "5 cells of Pt₂Si(101) on 3 of HfGeO₄(001), with [1-3-1] along [110], in 70.4 Å² and 186 atoms; the film is strained by +2.3% and −2.0% in the plane and +0.0% along its normal", "values": {"electron_barrier_eV": 2.0, "hole_barrier_eV": 4.25, "work_of_separation_J_per_m2": 0.63, "shortest_distance_across_A": 2.27, "interface_dipole_eV": 0.33}, "standard_errors": {}, "definitions": {"electron_barrier_eV": "The substrate's conduction edge less the Fermi level.", "hole_barrier_eV": "The Fermi level less the substrate's valence edge.", "work_of_separation_J_per_m2": "The energy to part the interface into two relaxed slabs, with the film still strained.", "shortest_distance_across_A": "The shortest distance between an atom of the substrate and one of the film.", "interface_dipole_eV": "How far joining raises the film's levels against the substrate's, from where a common vacuum level puts them."}, "search": ["the learned potential PET-MAD, with D3's dispersion, relaxed 32 placings, and has a work of separation of 0.74 J/m² for this one", "HfGeO₄ ends, before relaxing and in one cell of its face, in O₂, HfGe at 0.9 Å, O₂ at 1.7 Å, O₂ at 2.6 Å", "Pt₂Si ends, before relaxing and in one cell of its face, in Pt, Si at 0.8 Å, Pt at 1.6 Å"], "other_endings": [], "bonding": "shortest distance across 2.27 Å (Pt–O, the film's atom first); contacts within 1.17 times their covalent radii and 0.7 Å of both atoms' shortest: Pt–O 2.8 per nm² at 2.27–2.34 Å, Pt–Hf 1.4 per nm² at 3.22 Å", "structure": {"cell_A": [[4.846, 4.846, 0.0], [-9.691, 4.846, 0.0], [0.0, 0.0, 44.8]], "symbols": "O O Hf Ge O O O O Hf Ge O O O O Hf Ge O O O O Hf Ge O O O O Hf Ge O O O O Hf Ge O O O O Hf Ge O O O O Hf Ge O O O O Hf Ge O O O O Hf Ge O O O O Hf Ge O O O O Hf Ge O O O O Hf Ge O O O O Hf Ge O O O O Hf Ge O O O O Hf Ge O O O O Hf Ge O O O O Hf Ge O O O O Hf Ge O O O O Hf Ge O O O O Hf Ge O O Pt Si Pt Pt Si Pt Pt Si Pt Pt Si Pt Pt Si Pt Pt Si Pt Pt Si Pt Pt Si Pt Pt Si Pt Pt Si Pt Pt Si Pt Pt Si Pt Pt Si Pt Pt Si Pt Pt Si Pt Pt Si Pt Pt Si Pt Pt Si Pt Pt Si Pt Pt Si Pt", "substrate_atoms": 126, "positions_from_the_learned_potential_A": [[-5.9, 3.6, 7.07], [-3.8, 6.09, 7.07], [-2.42, 7.27, 8.05], [-4.85, 4.84, 7.79], [-1.24, 5.72, 8.74], [-3.6, 8.81, 8.74], [-3.53, 6.42, 9.76], [-6.17, 3.27, 9.76], [-2.42, 4.84, 10.58], [-4.85, 7.27, 10.58], [-4.0, 8.58, 11.43], [-0.84, 5.96, 11.43], [-3.26, 5.97, 12.34], [-6.43, 3.72, 12.34], [-4.85, 4.85, 13.21], [-2.42, 7.27, 13.21], [-3.72, 8.11, 14.07], [-1.12, 6.43, 14.07], [-5.97, 4.01, 14.96], [-3.72, 5.68, 14.96], [-4.85, 7.27, 15.82], [-2.42, 4.85, 15.82], [-1.58, 6.15, 16.68], [-3.26, 8.39, 16.68], [-5.68, 3.54, 17.57], [-4.01, 6.15, 17.57], [-2.42, 7.27, 18.43], [-4.85, 4.85, 18.43], [-1.3, 5.68, 19.31], [-3.55, 8.85, 19.32], [-3.53, 6.43, 20.23], [-6.16, 3.26, 20.22], [-2.42, 4.85, 21.04], [-4.85, 7.27, 21.04], [-4.0, 8.58, 21.9], [-0.85, 5.95, 21.9], [-3.29, 6.0, 22.92], [-6.41, 3.71, 22.9], [-4.86, 4.87, 23.59], [-2.39, 7.25, 23.8], [-3.65, 8.27, 24.57], [-1.12, 6.3, 24.54], [-5.9, 8.45, 7.07], [1.05, 1.24, 7.07], [-7.27, 7.27, 8.05], [-4.85, 9.69, 7.79], [-6.09, 5.72, 8.74], [1.24, 3.97, 8.74], [1.32, 1.58, 9.76], [-6.17, 8.11, 9.76], [-7.27, 4.84, 10.58], [-0.0, 2.42, 10.58], [0.84, 3.73, 11.43], [-5.69, 5.96, 11.43], [-8.11, 5.97, 12.34], [3.26, 3.72, 12.34], [0.0, 0.0, 13.21], [2.42, 2.42, 13.21], [1.12, 3.26, 14.07], [-5.97, 6.43, 14.07], [3.72, 4.01, 14.96], [-8.57, 5.68, 14.96], [0.0, 2.42, 15.82], [-7.27, 4.85, 15.82], [-6.43, 6.15, 16.68], [1.58, 3.54, 16.68], [-5.68, 8.39, 17.57], [0.84, 1.3, 17.57], [2.42, 2.42, 18.43], [0.0, 0.0, 18.43], [-6.14, 5.68, 19.32], [1.29, 4.01, 19.32], [1.31, 1.58, 20.23], [-6.16, 8.11, 20.22], [-7.27, 4.85, 21.04], [-0.0, 2.43, 21.05], [0.84, 3.74, 21.9], [-5.69, 5.96, 21.9], [-8.14, 6.0, 22.92], [3.3, 3.69, 22.9], [-4.84, 9.67, 23.59], [2.41, 2.43, 23.81], [1.18, 3.45, 24.55], [-6.01, 6.29, 24.56], [-1.05, 3.6, 7.07], [1.05, 6.09, 7.07], [-2.42, 2.42, 8.05], [0.0, 4.84, 7.79], [-1.24, 0.88, 8.74], [-3.6, 3.97, 8.74], [1.32, 6.42, 9.76], [-1.32, 3.27, 9.76], [2.42, 4.84, 10.58], [-0.0, 7.27, 10.58], [-4.0, 3.73, 11.43], [-0.84, 1.12, 11.43], [1.58, 5.97, 12.34], [-1.58, 3.72, 12.34], [-0.0, 4.85, 13.21], [-2.42, 2.42, 13.21], [-3.72, 3.26, 14.07], [-1.12, 1.58, 14.07], [-1.12, 4.01, 14.96], [1.12, 5.68, 14.96], [-4.85, 2.42, 15.82], [2.42, 4.85, 15.82], [-1.58, 1.3, 16.68], [-3.26, 3.54, 16.68], [-0.84, 3.54, 17.57], [0.84, 6.15, 17.57], [-2.42, 2.42, 18.43], [-0.0, 4.85, 18.43], [-1.29, 0.84, 19.32], [-3.55, 4.01, 19.32], [1.31, 6.43, 20.23], [-1.32, 3.26, 20.23], [2.42, 4.84, 21.05], [-0.0, 7.27, 21.05], [-4.0, 3.73, 21.92], [-0.85, 1.13, 21.92], [1.55, 6.0, 22.92], [-1.56, 3.68, 22.91], [-0.01, 4.84, 23.62], [-2.42, 2.42, 23.79], [-3.65, 3.45, 24.57], [-1.17, 1.42, 24.58], [-8.81, 4.64, 37.73], [0.23, 2.05, 37.26], [-7.19, 6.26, 36.3], [0.26, 2.09, 34.72], [-7.19, 6.29, 33.89], [-8.82, 4.67, 33.09], [-7.31, 6.33, 31.44], [-8.95, 4.72, 30.64], [0.09, 2.15, 29.81], [-8.99, 4.71, 28.23], [-5.74, 7.96, 27.31], [-7.39, 6.32, 26.81], [-2.02, 2.7, 37.73], [-2.68, 4.95, 37.26], [-0.4, 4.32, 36.3], [-2.65, 5.0, 34.72], [-0.41, 4.35, 33.89], [-2.03, 2.73, 33.09], [-0.53, 4.39, 31.44], [-2.16, 2.77, 30.63], [-2.8, 5.03, 29.81], [-2.21, 2.76, 28.19], [1.06, 6.04, 27.28], [-0.57, 4.4, 26.83], [1.85, 3.67, 37.73], [1.2, 5.92, 37.26], [3.47, 5.29, 36.3], [1.23, 5.96, 34.72], [3.47, 5.32, 33.89], [1.84, 3.7, 33.09], [3.35, 5.36, 31.44], [1.72, 3.75, 30.64], [1.04, 6.01, 29.82], [1.75, 3.8, 28.23], [0.08, 2.14, 27.33], [3.31, 5.31, 26.6], [-4.93, 5.61, 37.73], [-5.59, 7.86, 37.26], [-3.31, 7.23, 36.3], [-5.56, 7.9, 34.72], [-3.31, 7.26, 33.89], [-4.94, 5.64, 33.09], [-3.44, 7.3, 31.44], [-5.06, 5.68, 30.64], [-5.72, 7.93, 29.83], [-5.08, 5.68, 28.24], [-6.71, 4.08, 27.31], [-3.49, 7.26, 26.71], [-1.06, 6.58, 37.73], [-6.56, 3.98, 37.26], [-4.28, 3.35, 36.3], [-6.53, 4.03, 34.72], [-4.28, 3.38, 33.89], [-1.06, 6.61, 33.09], [-4.41, 3.43, 31.44], [-1.19, 6.66, 30.64], [-6.71, 4.08, 29.83], [-1.2, 6.72, 28.22], [-2.83, 5.06, 27.31], [-4.5, 3.48, 26.63]], "relaxed_positions_A": [[-5.9, 3.6, 7.07], [-3.8, 6.09, 7.07], [-2.42, 7.27, 8.05], [-4.85, 4.84, 7.79], [-1.24, 5.72, 8.74], [-3.6, 8.81, 8.74], [-3.53, 6.42, 9.76], [-6.17, 3.27, 9.76], [-2.42, 4.84, 10.58], [-4.85, 7.27, 10.58], [-4.0, 8.58, 11.43], [-0.84, 5.96, 11.43], [-3.26, 5.97, 12.34], [-6.43, 3.72, 12.34], [-4.85, 4.85, 13.21], [-2.42, 7.27, 13.21], [-3.72, 8.11, 14.07], [-1.12, 6.43, 14.07], [-5.97, 4.01, 14.96], [-3.72, 5.68, 14.96], [-4.85, 7.27, 15.82], [-2.42, 4.85, 15.82], [-1.58, 6.15, 16.68], [-3.26, 8.39, 16.68], [-5.68, 3.54, 17.57], [-4.01, 6.15, 17.57], [-2.42, 7.27, 18.43], [-4.85, 4.85, 18.43], [-1.3, 5.68, 19.29], [-3.54, 8.85, 19.29], [-3.54, 6.43, 20.21], [-6.15, 3.27, 20.21], [-2.42, 4.85, 21.06], [-4.85, 7.27, 21.06], [-4.0, 8.59, 21.88], [-0.85, 5.95, 21.88], [-3.3, 6.0, 22.9], [-6.4, 3.7, 22.88], [-4.85, 4.85, 23.62], [-2.4, 7.27, 23.8], [-3.65, 8.29, 24.54], [-1.12, 6.32, 24.52], [-5.9, 8.45, 7.07], [1.05, 1.24, 7.07], [-7.27, 7.27, 8.05], [-4.85, 9.69, 7.79], [-6.09, 5.72, 8.74], [1.24, 3.97, 8.74], [1.32, 1.58, 9.76], [-6.17, 8.11, 9.76], [-7.27, 4.84, 10.58], [-0.0, 2.42, 10.58], [0.84, 3.73, 11.43], [-5.69, 5.96, 11.43], [-8.11, 5.97, 12.34], [3.26, 3.72, 12.34], [0.0, 0.0, 13.21], [2.42, 2.42, 13.21], [1.12, 3.26, 14.07], [-5.97, 6.43, 14.07], [3.72, 4.01, 14.96], [-8.57, 5.68, 14.96], [0.0, 2.42, 15.82], [-7.27, 4.85, 15.82], [-6.43, 6.15, 16.68], [1.58, 3.54, 16.68], [-5.68, 8.39, 17.57], [0.84, 1.3, 17.57], [2.42, 2.42, 18.43], [0.0, 0.0, 18.43], [-6.14, 5.68, 19.29], [1.3, 4.01, 19.29], [1.3, 1.58, 20.21], [-6.15, 8.11, 20.21], [-7.26, 4.85, 21.06], [0.0, 2.43, 21.06], [0.84, 3.74, 21.88], [-5.68, 5.94, 21.88], [-8.14, 6.0, 22.88], [3.31, 3.68, 22.88], [-4.84, 9.68, 23.6], [2.42, 2.43, 23.82], [1.18, 3.45, 24.52], [-6.0, 6.28, 24.53], [-1.05, 3.6, 7.07], [1.05, 6.09, 7.07], [-2.42, 2.42, 8.05], [0.0, 4.84, 7.79], [-1.24, 0.88, 8.74], [-3.6, 3.97, 8.74], [1.32, 6.42, 9.76], [-1.32, 3.27, 9.76], [2.42, 4.84, 10.58], [-0.0, 7.27, 10.58], [-4.0, 3.73, 11.43], [-0.84, 1.12, 11.43], [1.58, 5.97, 12.34], [-1.58, 3.72, 12.34], [0.0, 4.85, 13.21], [-2.42, 2.42, 13.21], [-3.72, 3.26, 14.07], [-1.12, 1.58, 14.07], [-1.12, 4.01, 14.96], [1.12, 5.68, 14.96], [-4.85, 2.42, 15.82], [2.42, 4.85, 15.82], [-1.58, 1.3, 16.68], [-3.26, 3.54, 16.68], [-0.84, 3.54, 17.57], [0.84, 6.15, 17.57], [-2.42, 2.42, 18.43], [0.0, 4.85, 18.43], [-1.3, 0.83, 19.29], [-3.55, 4.01, 19.29], [1.31, 6.43, 20.21], [-1.31, 3.26, 20.2], [2.42, 4.84, 21.07], [-0.0, 7.27, 21.06], [-3.99, 3.73, 21.9], [-0.85, 1.12, 21.89], [1.55, 5.99, 22.89], [-1.55, 3.68, 22.88], [-0.01, 4.84, 23.65], [-2.41, 2.41, 23.77], [-3.65, 3.42, 24.53], [-1.16, 1.42, 24.54], [-8.82, 4.63, 37.74], [0.22, 2.04, 37.27], [-7.2, 6.25, 36.31], [0.25, 2.08, 34.73], [-7.2, 6.28, 33.9], [-8.83, 4.67, 33.1], [-7.32, 6.33, 31.46], [-8.96, 4.72, 30.66], [0.07, 2.15, 29.83], [-9.0, 4.74, 28.25], [-5.74, 7.98, 27.36], [-7.4, 6.35, 26.82], [-2.04, 2.69, 37.74], [-2.69, 4.95, 37.27], [-0.41, 4.31, 36.31], [-2.66, 4.99, 34.73], [-0.42, 4.35, 33.9], [-2.04, 2.73, 33.1], [-0.54, 4.39, 31.46], [-2.18, 2.78, 30.63], [-2.82, 5.04, 29.82], [-2.23, 2.79, 28.18], [1.04, 6.06, 27.31], [-0.58, 4.42, 26.79], [1.84, 3.66, 37.74], [1.18, 5.92, 37.27], [3.46, 5.28, 36.31], [1.22, 5.96, 34.73], [3.46, 5.31, 33.9], [1.83, 3.7, 33.1], [3.34, 5.36, 31.46], [1.7, 3.75, 30.65], [1.04, 6.01, 29.83], [1.71, 3.81, 28.24], [0.06, 2.16, 27.36], [3.3, 5.34, 26.65], [-4.94, 5.6, 37.74], [-5.6, 7.85, 37.27], [-3.32, 7.22, 36.31], [-5.57, 7.9, 34.73], [-3.32, 7.25, 33.9], [-4.95, 5.63, 33.1], [-3.45, 7.29, 31.46], [-5.08, 5.68, 30.66], [-5.74, 7.94, 29.85], [-5.09, 5.7, 28.26], [-6.72, 4.11, 27.35], [-3.49, 7.29, 26.77], [-1.07, 6.57, 37.74], [-6.57, 3.98, 37.27], [-4.29, 3.35, 36.31], [-6.54, 4.02, 34.73], [-4.29, 3.38, 33.9], [-1.08, 6.6, 33.1], [-4.42, 3.42, 31.46], [-1.21, 6.65, 30.65], [-6.72, 4.07, 29.84], [-1.2, 6.72, 28.22], [-2.83, 5.07, 27.33], [-4.52, 3.54, 26.63]], "largest_force_eV_per_A": 0.037}, "run_times": ["structure search with the learned potential PET-MAD and D3 (186 atoms): 417 s on 16 vCPUs (AMD EPYC).", "r²SCAN+rVV10 potentials and edges of a bulk crystal in our DFT code (12 atoms): 6 s on 16 vCPUs (AMD EPYC).", "HSE06 band edges of a bulk crystal in our DFT code (12 atoms): 11 s on 16 vCPUs (AMD EPYC).", "r²SCAN+rVV10 relaxation of a slab in our DFT code, 3 runs (60 to 186 atoms): 89 to 1,383 s each on 16 vCPUs (AMD EPYC).", "r²SCAN+rVV10 single point of a slab in our DFT code (186 atoms): 385 s on 60 vCPUs (Intel Xeon).", "r²SCAN+rVV10 single point of a slab in our DFT code, 2 runs (60 to 126 atoms): 57 to 295 s each on 16 vCPUs (AMD EPYC)."]}